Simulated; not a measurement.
{"title": "Diffusion of He through Pd, as an interstitial", "series": ["He in elemental metals, between the sites", "Light impurities in Pd, between the sites"], "method": "Plane-wave PAW DFT in VASP 6.6.1, in a neutral periodic cell of the ideal crystal, of fixed size, with no spin–orbit coupling. The supercells have no spin, though PBEsol tested the guest's main structures for a moment. The learned potentials PET-MAD-S 1.6 and PET-OMAD-S 1.0 proposed structures and shaped the optimiser's steps, and give none of the values. r²SCAN relaxed them with quicker settings: a coarse 2×2×2 k-mesh, a smearing of 0.2 eV, a cutoff of 400 eV, and softer PAW datasets, some with fewer semicore shells. Those also gave the guest's force constants, by central differences with the host held still. Its final energies are single points at 500 eV, with the recommended or harder datasets, on a 5×5×5 mesh in the coarse mesh's density (Harris's energy), extrapolated from a smearing of 0.1 eV to none. For those each structure was given any symmetry that it had within 0.1 Å, and stretched to those datasets' lattice, which was relaxed at 800 eV. r²SCAN+rVV10, PBEsol and RPBE gave single points at those structures on the coarse mesh, stretched to each one's own lattice (for r²SCAN+rVV10 only to first order, by the pressure), and take r²SCAN's correction for the mesh and its force constants. Each relaxed its own gases and elements.", "search": "Between them the potentials found 8 forms and tried 53 paths. r²SCAN's runs on those that could matter numbered 11 for single points, 7 for relaxations and 6 for searches for saddles. Each new saddle that converged was followed down to its ends. Twenty random cases were searched again, harder and from another seed but with the same potentials. They gave no path that was over 0.02 eV (1%) lower. The guest may push out a host atom that stays near, but the crystal has no other defect. In a real film, grain boundaries are often much faster than the lattice.", "definitions": "A migration barrier is the highest saddle of the lowest path found on which the guest can travel without end in those directions, over its lowest form. Directions are on the conventional cell's three axes. The diffusivity is a lone interstitial's, from harmonic transition-state theory for each hop found, summed over the crystal's network of them. It counts only the guest's own vibrations, and leaves out the host's, tunnelling, recrossing, expansion, melting and changes of phase. The theory fails where a barrier is under a few kT, and an error of 0.1 eV is 0.75 decades at 400 °C. The activation energy and D₀ are those of the tangent to ln D against 1/kT. The permeability is the interstitials' steady flux times a film's thickness, with 1 bar of each named gas on one side and no guest on the other. It assumes a dilute solution, surfaces in equilibrium with the gases, and that no compound of the guest forms, so under a reactive gas it's only a coefficient, to be scaled down to the guest's real activity. A relaxation volume is the defect's swelling of the crystal at a fixed shape: the rise in the cell's pressure times its volume, over the bulk modulus for an even scaling of the perfect crystal. A free crystal's can differ much where the crystal is anisotropic or its atoms shift under pressure, and a small one even in sign. The strain energy is roughly what the even swelling would release, and hasn't been taken off.", "known_errors": "We found no sound measurement for this sort of guest and host, so these values are unchecked. In tests, a still finer mesh moved barriers by up to 0.04 eV (3%) in eight cases, harder datasets at 600 eV by up to 0.01 eV (1%) in six, and a self-consistent density by as much in five. The fine mesh's own correction can be 0.2 eV (about 10%), so the path that the coarse one chose may not be quite the lowest. The cell's size wasn't tested. Relaxation volumes come from the coarse mesh, and were up to 12% off for five interstitials, and probably about 20% for copper's vacancy, though one doubtful test gave 50%. A hop that seemed to lie well under the highest had only one single point, which can miss its top.", "doubts": ["With spin, r²SCAN makes this crystal ferromagnetic, though PBEsol doesn't. These runs leave that out.", "Some of these results are doubtful; see the notes after them."], "host": {"name": "Pd", "structure": "face-centred cubic", "space_group": "Fm-3m (225)", "r²SCAN lattice constants, Å": [3.915, 3.915, 3.915], "r²SCAN bulk modulus, under a uniform stretch with no relaxation, GPa": 184, "supercell": "108 sites, about 12 Å or more from their images"}, "traps": "In r²SCAN, a vacancy binds this guest by 2.61 eV. With vacancies in equilibrium, r²SCAN has only about 10^-10 of the guests as interstitials at 400 °C. So a measured diffusivity would be that much lower, unless the guest moves faster with vacancies, which wasn't calculated. Such traps lower the effective diffusivity, but not the steady permeation by interstitials.", "values": {"migration barrier in all three dimensions, eV": {"static": {"r²SCAN": 0.09, "r²SCAN+rVV10": 0.12, "PBEsol": 0.11, "RPBE": 0.11}, "with zero-point energies": {"r²SCAN": 0.05, "r²SCAN+rVV10": 0.09, "PBEsol": 0.07, "RPBE": 0.08}}, "agreement": "r²SCAN, r²SCAN+rVV10, PBEsol and RPBE put the lowest static barrier from 0.09 to 0.12 eV, a spread of 33% of r²SCAN's value.", "diffusivity": {"log₁₀ D, with D in m²/s": {"100 °C": {"r²SCAN": -8.0, "r²SCAN+rVV10": -8.2, "PBEsol": -8.1, "RPBE": -8.2}, "400 °C": {"r²SCAN": -8.0, "r²SCAN+rVV10": -8.0, "PBEsol": -8.0, "RPBE": -8.0}, "800 °C": {"r²SCAN": -8.0, "r²SCAN+rVV10": -8.0, "PBEsol": -8.0, "RPBE": -8.0}}, "activation energy at 400 °C, eV": {"r²SCAN": -0.01, "r²SCAN+rVV10": 0.01, "PBEsol": 0.0, "RPBE": 0.01}, "log₁₀ D₀ at 400 °C, with D₀ in m²/s": {"r²SCAN": -8.0, "r²SCAN+rVV10": -7.9, "PBEsol": -8.0, "RPBE": -8.0}}, "log₁₀ of the permeability, in atoms m⁻¹ s⁻¹": {"under He": {"100 °C": {"r²SCAN": -35.1, "r²SCAN+rVV10": -36.0, "PBEsol": -37.4, "RPBE": -35.8}, "400 °C": {"r²SCAN": -12.2, "r²SCAN+rVV10": -12.7, "PBEsol": -13.5, "RPBE": -12.6}, "800 °C": {"r²SCAN": -1.6, "r²SCAN+rVV10": -1.9, "PBEsol": -2.4, "RPBE": -1.9}}}}, "the lowest form, in r²SCAN": {"form": "The guest lies 1.96 Å from the nearest site, which is one of Pd.", "guest's nearest atoms' distances, Å": {"Pd": [2.12, 2.12, 2.12, 2.12, 2.12, 2.12]}, "guest's Bader charge, e": -0.09, "guest's Bader volume, Å³": 3.5, "quanta of the guest's vibrations, meV": [57, 57, 57], "relaxation volume, Å³": 8.6, "strain energy of the fixed cell, eV": 0.03, "atoms around the guest (x y z from it, Å)": "Pd 0.00 0.00 -2.12; Pd 0.00 0.00 2.12; Pd -2.12 0.00 0.00; Pd 2.12 0.00 0.00; Pd 0.00 -2.12 0.00; Pd 0.00 2.12 0.00; Pd -1.96 -1.96 -1.96; Pd -1.96 1.96 -1.96; Pd 1.96 -1.96 -1.96; Pd 1.96 1.96 -1.96; Pd -1.96 -1.96 1.96; Pd -1.96 1.96 1.96; Pd 1.96 -1.96 1.96; Pd 1.96 1.96 1.96"}, "the highest saddle for travel in all three dimensions, in r²SCAN": {"on a hop in which": "the guest moves 1.79 Å", "form": "The guest lies 1.65 Å from the nearest site, which is one of Pd.", "guest's nearest atoms' distances, Å": {"Pd": [1.92, 1.92, 1.95, 2.01]}, "guest's Bader charge, e": -0.07, "guest's Bader volume, Å³": 3.7, "quanta of the guest's vibrations across the path, meV": [48, 53], "relaxation volume, Å³": 10.4, "strain energy of the fixed cell, eV": 0.04, "atoms around the guest (x y z from it, Å)": "Pd 1.10 1.05 -1.19; Pd -1.19 1.05 1.10; Pd 1.08 -1.21 1.08; Pd -1.14 -1.19 -1.14; Pd 0.94 2.86 0.94; Pd 0.94 0.90 2.90; Pd 2.90 0.90 0.94; Pd -1.02 2.87 -1.02; Pd 2.91 -1.06 -1.02; Pd -1.02 -1.06 2.91; Pd -2.98 0.91 -1.02; Pd -1.02 0.91 -2.98; Pd 0.95 -1.06 -2.98; Pd -2.98 -1.06 0.95; Pd 0.95 -3.02 -1.02; Pd -1.02 -3.02 0.95"}, "path": {"about": "These hops can be repeated without end, with any steps between forms that differ by under 0.35 Å, which are taken to have no barrier and aren't listed. Energies here are r²SCAN's with the quicker settings, which can be 0.1 eV or more off, over form A, which is the lowest. A form with no energy wasn't fully relaxed in DFT, and its shape may be a learned potential's.", "forms": {"A": {"energy, eV": 0.0, "form": "The guest lies 1.96 Å from the nearest site, which is one of Pd.", "guest's nearest atoms' distances, Å": {"Pd": [2.12, 2.12, 2.12, 2.12, 2.12, 2.12]}}, "B": {"energy, eV": 0.13, "form": "The guest lies 1.61 Å from the nearest site, which is one of Pd.", "guest's nearest atoms' distances, Å": {"Pd": [1.89, 1.89, 2.01, 2.01]}}}, "hops": [{"from": "A", "to": "B", "in which": "the guest moves 1.79 Å", "top, eV": 0.13}, {"from": "B", "to": "A", "in which": "the guest moves 1.79 Å", "top, eV": 0.13}]}, "notes_on_the_results": {"doubts": ["With zero-point energies the barrier is under 2 kT at 400 °C, so the diffusivities are only rough."]}, "run_times": ["a perfect crystal, relaxed in r²SCAN in VASP, 3 runs (1 atoms): 55 to 82 s each on 32 vCPUs (AMD EPYC).", "a perfect crystal, relaxed in PBEsol in VASP, 2 runs (1 atoms): 44 to 87 s each on 32 vCPUs (AMD EPYC).", "a perfect crystal, relaxed in RPBE in VASP, 2 runs (1 atoms): 51 to 67 s each on 32 vCPUs (AMD EPYC).", "a perfect crystal, relaxed in r²SCAN+rVV10 in VASP, 2 runs (1 atoms): 38 to 64 s each on 32 vCPUs (AMD EPYC).", "a reference gas, relaxed in r²SCAN in VASP, with its vibrations (1 atoms): 48 s on 16 vCPUs (AMD EPYC).", "a reference gas, relaxed in PBEsol in VASP, with its vibrations (1 atoms): 33 s on 16 vCPUs (AMD EPYC).", "a reference gas, relaxed in RPBE in VASP, with its vibrations (1 atoms): 43 s on 16 vCPUs (AMD EPYC).", "a reference gas, relaxed in r²SCAN+rVV10 in VASP, with its vibrations (1 atoms): 65 s on 16 vCPUs (AMD EPYC).", "single points in r²SCAN and r²SCAN+rVV10 in VASP, with Bader charges by critic2, and r²SCAN's levels on the fine mesh, 6 runs (108 to 109 atoms): 4,303 to 9,185 s each on 32 vCPUs (AMD EPYC, Intel Xeon).", "a PBEsol single point in VASP, on the coarse mesh, 6 runs (108 to 109 atoms): 579 to 1,137 s each on 16 vCPUs (AMD EPYC, Intel Xeon).", "a RPBE single point in VASP, on the coarse mesh, 6 runs (108 to 109 atoms): 672 to 1,295 s each on 16 vCPUs (AMD EPYC, Intel Xeon).", "a search for forms and paths with the learned potential PET-MAD-S 1.6, which only proposes structures (109 atoms): 286 s on 8 vCPUs (Intel Xeon).", "a search for forms and paths with the learned potential PET-OMAD-S 1.0, which only proposes structures (109 atoms): 499 s on 8 vCPUs (Intel Xeon).", "the choice of the next runs, with any further paths from the learned potential PET-MAD-S 1.6, 6 runs: 2 to 60 s each on 4 vCPUs (AMD EPYC, Intel Xeon).", "a r²SCAN single point in VASP, to screen a proposed structure, 11 runs (109 atoms): 814 to 1,522 s each on 16 vCPUs (AMD EPYC, Intel Xeon).", "a r²SCAN relaxation in VASP, with the guest's force constants, 7 runs (109 atoms): 2,303 to 6,581 s each on 32 vCPUs (AMD EPYC, Intel Xeon).", "a r²SCAN search for a saddle in VASP, with the guest's force constants and a descent to its ends, 6 runs (109 atoms): 1,425 to 12,029 s each on 32 vCPUs (AMD EPYC).", "PBEsol single points in VASP, with and without spin, 2 runs (109 atoms): 2,391 to 3,447 s each on 16 vCPUs (AMD EPYC)."]}